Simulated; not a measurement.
{"property": "segregation of a dopant, solute or vacancy to a planar fault", "host": "GaAs", "host_structure": "zinc-blende", "fault": "extrinsic stacking fault on (1 1 1)", "guest": "N on a site of As, neutral", "series": ["Guests on sites of As at the extrinsic stacking fault on (1 1 1) in zinc-blende GaAs"], "definition": "A segregation energy is that of the cell with the guest at a site, less that with it at the reference, 11.1 Å from the fault's middle. A negative one means that the fault binds the guest. The record is for this charge alone, which needn't be the stable one.", "method": "r²SCAN in VASP 6.6.1, with plane waves and PAW, in a fixed periodic cell of 168 sites, in which the faults lie 23 Å apart and the guest 13.9 Å from its images. The learned potential PET-MAD, which knows no charge, relaxed 24 starts, with the guest or its neighbours pushed off each site. r²SCAN relaxed every atom, from each ideal site, shaken and without symmetry. It took the PAW files As, Ga and N, and our own optimiser moved the atoms. Any Bader charges are critic2's, on VASP's grid, and any moments are within the PAW spheres. The plane waves had a cutoff of 500 eV, with Gaussian smearing of 0.01 eV, and energies are taken to zero width. The k-mesh was 2×2×1, shifted off Γ. Each final structure was run with and without spin, unless it had closed shells and a gap of over 0.4 eV, and the lower state kept. HSE06 and PBEsol repeated the main sites as single points on r²SCAN's structures, at 500 and 500 eV. The structures were scaled by 1.002 for PBEsol, which brings the pure host to that functional's own volume. HSE06 began from r²SCAN's spin, at the one k-point (¼, ¼, ¼) and with a coarser grid for the orbitals, and its energies add r²SCAN's change from those to its own mesh and grid. There is no spin–orbit coupling, and no vibration or temperature. Neighbours are listed out to 3.00 Å, or to 1.22 times the nearest one's distance if that is more. The clean fault's and the perfect crystal's values are from smaller cells, with their own meshes and cutoffs.", "known_errors": "No segregation energy has been checked against a measurement. Wider or longer cells moved ten guests' energies by 0.003 eV (3%) on average, and at most by 0.019. A search with about three times the starts, and harder shakes, changed one of 32 cases drawn at random by over 0.01 eV: an interstitial H, by 0.08. None of those guests had a lone pair. Any checks and tests that are quoted were made in another program, our DFT code, on like cells. On 33 cases in semiconductors, the two programs' segregation energies differed on average by 0.005 eV (2%) in r²SCAN and 0.004 (2%) in HSE06, and at most by 0.04 of 1.5 eV.", "segregation_energy_on_the_site_nearest_the_fault's_middle_eV": {"r2SCAN": 0.02, "HSE06": 0.015, "PBEsol": 0.018}, "lowest_site_near_the_fault": {"height_ang": -5.34, "segregation_energy_eV": {"r2SCAN": 0.011, "HSE06": 0.009, "PBEsol": 0.01}}, "sites": [{"height_ang": 1.23, "segregation_energy_eV": {"r2SCAN": 0.02, "HSE06": 0.015, "PBEsol": 0.018}, "r2SCAN": {"without_the_guest": {"stacking": "cubic", "neighbours_ang": "4 Ga at 2.457"}, "neighbours_ang": "3 Ga at 2.075, 1 Ga at 2.077", "move_off_the_site_ang": 0.0, "bader_charge_e": -1.4, "gap_on_a_mesh_that_misses_the_band_edges_eV": 1.4}}, {"height_ang": -2.05, "segregation_energy_eV": {"r2SCAN": 0.014, "HSE06": 0.002, "PBEsol": 0.002}, "r2SCAN": {"without_the_guest": {"stacking": "hexagonal", "neighbours_ang": "3 Ga at 2.457, 1 Ga at 2.469"}, "neighbours_ang": "3 Ga at 2.074, 1 Ga at 2.083", "move_off_the_site_ang": 0.01, "bader_charge_e": -1.4, "gap_on_a_mesh_that_misses_the_band_edges_eV": 1.41}}, {"height_ang": 4.52, "segregation_energy_eV": {"r2SCAN": 0.016}, "r2SCAN": {"without_the_guest": {"stacking": "hexagonal", "neighbours_ang": "3 Ga at 2.457, 1 Ga at 2.470"}, "neighbours_ang": "3 Ga at 2.074, 1 Ga at 2.083", "move_off_the_site_ang": 0.0, "bader_charge_e": -1.4, "gap_on_a_mesh_that_misses_the_band_edges_eV": 1.38}}, {"height_ang": -5.34, "segregation_energy_eV": {"r2SCAN": 0.011, "HSE06": 0.009, "PBEsol": 0.01}, "r2SCAN": {"without_the_guest": {"stacking": "cubic", "neighbours_ang": "4 Ga at 2.458"}, "neighbours_ang": "4 Ga at 2.075", "move_off_the_site_ang": 0.01, "bader_charge_e": -1.4, "gap_on_a_mesh_that_misses_the_band_edges_eV": 1.38}}, {"height_ang": -8.62, "segregation_energy_eV": {"r2SCAN": -0.002}, "r2SCAN": {"without_the_guest": {"stacking": "cubic", "neighbours_ang": "4 Ga at 2.456"}, "neighbours_ang": "4 Ga at 2.076", "move_off_the_site_ang": 0.0, "bader_charge_e": -1.4, "gap_on_a_mesh_that_misses_the_band_edges_eV": 1.37}}, {"height_ang": 11.07, "role": "the reference", "stands_at_eV": 0.0, "r2SCAN": {"without_the_guest": {"stacking": "cubic", "neighbours_ang": "4 Ga at 2.456"}, "neighbours_ang": "4 Ga at 2.076", "move_off_the_site_ang": 0.0, "bader_charge_e": -1.4, "gap_on_a_mesh_that_misses_the_band_edges_eV": 1.37}}], "change_in_the_fault's_energy_for_each_percent_of_those_sites_mJ_per_m2": {"about": "It's an estimate for dilute guests spread at random, with no segregation. One part sums the energies on the 4 atomic planes of As nearest the fault, and is uncertain by about 0.2, from the reference alone. The other is from the fault's own stress, as each per cent changes the lattice by −0.21%, taken as alike along all axes.", "r2SCAN": -0.7, "its_parts": {"from_the_sites": 0.7}}, "relaxation_volume_at_the_reference_from_the_cell's_pressure_r2SCAN_ang3": -28.8, "clean_fault_r2SCAN": {"energy_mJ_per_m2": 49.5, "expansion_along_the_normal_ang": 0.04, "volume_for_each_site_ang3": 22.85}, "perfect_crystal_r2SCAN": {"space_group": "F-43m (216)", "unstrained_cell_to_which_the_indices_refer": {"a_ang": 5.672, "b_ang": 5.672, "c_ang": 5.672, "alpha": 90.0, "beta": 90.0, "gamma": 90.0}, "bulk_modulus_at_fixed_shape_and_sites_GPa": 74, "unstrained_gap_on_its_own_denser_mesh_eV": 0.98}, "structures_r2SCAN": {"about": "The atoms are those nearest the guest, in Å from it, with z along the fault's normal.", "cell_ang": [[12.032, -6.947, 0.0], [0.0, 13.893, 0.0], [0.0, 0.0, 22.962]], "at_a_height_of_1.23_ang": ["N 0.000 0.000 0.000", "Ga -0.001 0.002 -2.072", "Ga 0.000 -1.956 0.695", "Ga 1.693 0.980 0.694", "Ga -1.694 0.981 0.694", "As -1.949 -1.124 -3.182", "As 1.949 -1.123 -3.182", "As 0.001 2.253 -3.183", "As 1.955 -3.379 -0.006", "As -3.903 -0.001 -0.006", "As 3.904 0.000 -0.006", "As -1.955 -3.379 -0.006", "As 1.951 3.385 -0.006", "As -1.950 3.385 -0.006", "As 0.000 -2.244 3.203", "As -1.944 1.124 3.202", "As 1.945 1.125 3.202", "Ga 0.001 0.002 4.168"], "at_the_reference": ["N 0.000 0.000 0.000", "Ga 0.001 0.000 -2.074", "Ga -1.696 -0.979 0.690", "Ga 0.000 1.959 0.690", "Ga 1.697 -0.979 0.690", "As -1.947 -1.125 3.180", "As 1.951 1.125 -3.179", "As 0.001 2.250 3.180", "As 1.950 -1.125 3.180", "As 0.001 -2.252 -3.179", "As -1.949 1.125 -3.180", "As -1.950 -3.383 -0.002", "As 1.956 3.381 -0.001", "As 3.906 0.003 -0.001", "As 1.951 -3.384 -0.001", "As -3.906 0.003 -0.002", "As -1.955 3.382 -0.002"]}, "run_times": ["r²SCAN relaxation of the perfect crystal, in VASP (2 atoms): 119 s on 16 vCPUs (AMD EPYC).", "r²SCAN relaxation of a fault, with single points of it and of the perfect crystal, in VASP (14 atoms): 444 s on 32 vCPUs (AMD EPYC).", "a search of a guest's sites and forms on the learned potential PET-MAD (168 atoms): 93 s on 16 vCPUs (AMD EPYC).", "r²SCAN runs of the wide cell without a guest, in VASP, 2 runs (168 atoms): 694 to 2,397 s each on 32 vCPUs (AMD EPYC).", "r²SCAN relaxation and single point of a guest at one site, in VASP, 6 runs (168 atoms): 3,494 to 5,094 s each on 32 vCPUs (AMD EPYC, Intel Xeon).", "HSE06 single points on r²SCAN's structures, in VASP, 4 runs (168 atoms): 2,110 to 3,042 s each on 32 vCPUs (AMD EPYC, Intel Xeon).", "PBEsol search for the perfect crystal's volume, in VASP (2 atoms): 22 s on 16 vCPUs (Intel Xeon).", "PBEsol single points on r²SCAN's structures, in VASP, 4 runs (168 atoms): 306 to 507 s each on 32 vCPUs (AMD EPYC, Intel Xeon)."]}